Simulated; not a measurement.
{"series": "incorporation of an adatom, as the strain changes (dopant: Ge; crystal: Si; face: (001)-2×1; cover: none)", "what_changes": "the strain", "about": "These values are gathered from the members' own records, and the series may have further members that aren't given here. A pair of members is compared in the methods that have both. The methods disagree on it if two put it in opposite orders, each by more than any stated margin, and it's otherwise too close to tell if one is within that margin. Signs are counted likewise. A percentage is null where the mean size is within the margin. Agreement between methods doesn't show that they're right.", "quantities": [{"quantity": "the incorporation energy, in eV", "methods_and_checks": ["Plane-wave PAW DFT on slabs in the DFT code, with no zero-point terms. A learned potential proposed the structures, r²SCAN+rVV10 converged them, and any other method is a single point on those. This sort of energy hasn't been checked against measurements. RPBE has no dispersion term, so can put a state that dispersion binds, as it does a large adsorbed molecule, far too high. The methods' agreement is therefore also counted without it."], "members": [{"member": "strained by −3.0% in its plane", "r²SCAN+rVV10": 0.05, "HSE06-D3(BJ)": 0.07, "rev-vdW-DF2": 0.08, "RPBE": 0.09}, {"member": "strained by −1.5% in its plane", "r²SCAN+rVV10": 0.02, "HSE06-D3(BJ)": 0.05, "rev-vdW-DF2": 0.05, "RPBE": 0.06}, {"member": "none", "r²SCAN+rVV10": 0.02, "HSE06-D3(BJ)": 0.05, "rev-vdW-DF2": 0.05, "RPBE": 0.06}, {"member": "strained by +1.5% in its plane", "r²SCAN+rVV10": 0.02, "HSE06-D3(BJ)": 0.04, "rev-vdW-DF2": 0.05, "RPBE": 0.06}, {"member": "strained by +3.0% in its plane", "note": "Its own record lists a doubt.", "rev-vdW-DF2": -0.01, "RPBE": 0.05}]}]}